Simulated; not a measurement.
{"material": "TiSi2", "structure_type": "C54", "space_group": "Fddd (70)", "method": "Plane-wave PAW DFT, on a perfect, fully ordered crystal. r²SCAN, PBEsol and RPBE each relaxed it at 0 K within its space group, and searched its primitive cell for a lower electronic or magnetic state. Each keeps its own lattice. The main method is r²SCAN, whose lattice and moments any further method takes, with no such search. Spin–orbit coupling is left out unless it's named. The values are thermal means at 295 K over the interpolated bands' Fermi surface, of both spins. ρλ is the resistivity times the mean free path if every state has the same path, and at equal specularity and reflection a lower one usually means that walls and grain boundaries cost less. Its mean is that of the mean conductivity. The ballistic conductance is per area of the named plane. Sheets are counted in the double-zone scheme where the space group sticks bands together. A separate HSE06 run did search for a lower state, and the doubts give its result. These values have no lab check of their own.", "conventional_cell_by_method": {"r²SCAN": {"a_A": 4.7789, "b_A": 8.228, "c_A": 8.5215}, "PBEsol": {"a_A": 4.7604, "b_A": 8.1788, "c_A": 8.5009}, "RPBE": {"a_A": 4.8357, "b_A": 8.3207, "c_A": 8.6121}}, "primitive_cell_in_r²SCAN": {"vectors_A": [[0.0, 4.114, 4.2607], [2.3894, 0.0, 4.2607], [2.3894, 4.114, 0.0]], "fractional_sites": [["Ti", 0.75, 0.75, 0.75], ["Ti", 0.5, 0.5, 0.5], ["Si", 0.0875, 0.4125, 0.0875], ["Si", 0.4125, 0.0875, 0.4125], ["Si", 0.1625, 0.8375, 0.1625], ["Si", 0.8375, 0.1625, 0.8375]]}, "by_method": {"r²SCAN": {"rho_lambda_1e-16_ohm_m2": {"along a": 10.7, "along b": 12.1, "along c": 13.8, "mean": 12.1}, "ballistic_conductance_1e15_S_m2": {"(001)": 0.537, "(100)": 0.674, "(010)": 0.593, "(110)": 0.657, "(101)": 0.646, "(011)": 0.614, "(111)": 0.642, "mean over all planes": 0.621}, "area_of_both_spins_per_A2": 25.3, "mean_speed_1e5_m_s": 7.01, "states_per_eV_and_atom": 0.356}, "PBEsol": {"rho_lambda_1e-16_ohm_m2": {"along a": 10.8, "along b": 12.1, "along c": 13.8, "mean": 12.1}, "ballistic_conductance_1e15_S_m2": {"(001)": 0.535, "(100)": 0.67, "(010)": 0.593, "(110)": 0.652, "(101)": 0.643, "(011)": 0.613, "(111)": 0.638, "mean over all planes": 0.619}, "area_of_both_spins_per_A2": 25.2, "mean_speed_1e5_m_s": 6.56, "states_per_eV_and_atom": 0.376}, "RPBE": {"rho_lambda_1e-16_ohm_m2": {"along a": 10.9, "along b": 12.3, "along c": 14.1, "mean": 12.3}, "ballistic_conductance_1e15_S_m2": {"(001)": 0.527, "(100)": 0.661, "(010)": 0.582, "(110)": 0.645, "(101)": 0.634, "(011)": 0.601, "(111)": 0.629, "mean over all planes": 0.609}, "area_of_both_spins_per_A2": 24.8, "mean_speed_1e5_m_s": 6.41, "states_per_eV_and_atom": 0.397}, "r²SCAN with spin–orbit coupling": {"rho_lambda_1e-16_ohm_m2": {"along a": 10.7, "along b": 12.1, "along c": 14.0, "mean": 12.1}, "ballistic_conductance_1e15_S_m2": {"(001)": 0.532, "(100)": 0.672, "(010)": 0.592, "(110)": 0.656, "(101)": 0.644, "(011)": 0.61, "(111)": 0.64, "mean over all planes": 0.618}, "area_of_both_spins_per_A2": 25.2, "mean_speed_1e5_m_s": 7.02, "states_per_eV_and_atom": 0.354}, "LAK": {"rho_lambda_1e-16_ohm_m2": {"along a": 10.7, "along b": 12.0, "along c": 13.7, "mean": 12.0}, "ballistic_conductance_1e15_S_m2": {"(001)": 0.539, "(100)": 0.676, "(010)": 0.598, "(110)": 0.66, "(101)": 0.649, "(011)": 0.617, "(111)": 0.645, "mean over all planes": 0.624}, "area_of_both_spins_per_A2": 25.4, "mean_speed_1e5_m_s": 7.27, "states_per_eV_and_atom": 0.343}, "TASK": {"rho_lambda_1e-16_ohm_m2": {"along a": 10.8, "along b": 12.0, "along c": 14.0, "mean": 12.2}, "ballistic_conductance_1e15_S_m2": {"(001)": 0.532, "(100)": 0.667, "(010)": 0.594, "(110)": 0.653, "(101)": 0.64, "(011)": 0.61, "(111)": 0.637, "mean over all planes": 0.617}, "area_of_both_spins_per_A2": 25.2, "mean_speed_1e5_m_s": 7.5, "states_per_eV_and_atom": 0.329}, "HSE06": {"rho_lambda_1e-16_ohm_m2": {"along a": 11.3, "along b": 12.3, "along c": 14.2, "mean": 12.5}, "ballistic_conductance_1e15_S_m2": {"(001)": 0.522, "(100)": 0.645, "(010)": 0.58, "(110)": 0.633, "(101)": 0.62, "(011)": 0.599, "(111)": 0.619, "mean over all planes": 0.602}, "area_of_both_spins_per_A2": 24.5, "mean_speed_1e5_m_s": 8.24, "states_per_eV_and_atom": 0.293}}, "mean_rho_lambda": {"range_across_methods_as_percent_of_their_mean": 3.7, "over_copper's_in_the_same_functional": {"r²SCAN": 1.84, "PBEsol": 1.86, "RPBE": 1.78, "r²SCAN with spin–orbit coupling": 1.84, "LAK": 1.82, "TASK": 1.85, "HSE06": 1.89}}, "sheets_in_r²SCAN_at_0_K_with_at_least_1_percent_of_the_area": [{"copies": 1, "form": "open", "percent_of_the_area": 41.0, "mean_speed_1e5_m_s": 6.47}, {"copies": 1, "form": "closed, around electrons", "percent_of_the_area": 35.0, "mean_speed_1e5_m_s": 9.15}, {"copies": 2, "form": "closed, around holes", "percent_of_the_area": 20.0, "mean_speed_1e5_m_s": 4.75}, {"copies": 2, "form": "closed, around holes", "percent_of_the_area": 3.4, "mean_speed_1e5_m_s": 4.48}], "percent_of_the_projected_states_within_0.1_eV_of_the_Fermi_level_in_r²SCAN": {"Ti p": 1, "Ti d": 70, "Si s": 3, "Si p": 23, "Si d": 3}, "notes_on_the_results": {"doubts": ["In HSE06 the program warned of a possible lower state, with a gap or unpaired spins, though true metals can get that warning too. A search of the primitive cell found none."]}, "run_times": ["r²SCAN relaxation of the crystal, with a search for lower electronic states, in the DFT code (6 atoms): 120 s on 16 vCPUs (AMD EPYC).", "PBEsol relaxation of the crystal, with a search for lower electronic states, in the DFT code (6 atoms): 47 s on 32 vCPUs (AMD EPYC).", "RPBE relaxation of the crystal, with a search for lower electronic states, in the DFT code (6 atoms): 45 s on 32 vCPUs (AMD EPYC).", "r²SCAN Fermi surface, in the DFT code (6 atoms): 23 s on 16 vCPUs (AMD EPYC).", "PBEsol Fermi surface, in the DFT code (6 atoms): 9 s on 16 vCPUs (AMD EPYC).", "RPBE Fermi surface, in the DFT code (6 atoms): 11 s on 16 vCPUs (AMD EPYC).", "r²SCAN with spin–orbit coupling Fermi surface, in the DFT code (6 atoms): 32 s on 16 vCPUs (AMD EPYC).", "LAK Fermi surface, in the DFT code (6 atoms): 14 s on 16 vCPUs (AMD EPYC).", "TASK Fermi surface, in the DFT code (6 atoms): 14 s on 16 vCPUs (AMD EPYC).", "HSE06 Fermi surface, in the DFT code (6 atoms): 40 s on 16 vCPUs (AMD EPYC).", "HSE06 Fermi surface after a search for lower electronic states, in the DFT code (6 atoms): 162 s on 16 vCPUs (AMD EPYC)."]}